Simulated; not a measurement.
{"formula": "Ca3ScRhO6", "space_group": "R-3c", "property": "phonon spectrum", "method": {"name": "harmonic phonons by finite displacements in r²SCAN", "program": "The DFT code for the forces and phonopy 4.13 for the interpolation, with our own scripts for the force constants and sums", "known_error": "In our tests of r²SCAN on insulators without moments, the highest optical frequency at Γ, without any longitudinal shift, was typically 1.3% from the measured one (91 crystals) and the entropy at 298 K 1.2% (62), with nine in ten within about 6 and 4%, but one soft polar mode was 30% too low."}, "notes": ["The force constants are from frozen waves at 4 distinct wavevectors, on a superlattice that is at least 12 Å across.", "The LO–TO splitting is from Born charges and ε∞ found by perturbation theory with r²SCAN.", "The optical frequencies at Γ are without the shift of the longitudinal modes.", "The sums over the modes are given whether or not the crystal survives to each temperature, and leave out anharmonicity and thermal expansion.", "An instability between the calculated wavevectors could be missed, as could a weak one to a uniform strain.", "The Debye temperature is that of a Debye spectrum with the same mean frequency, and can lie far from the usual one, which rests on the sound waves.", "The dispersion's lines are in the reciprocal axes of the conventional cell, and run from Γ up to the wave that doubles the primitive cell. A point with * is interpolated, which is least sure for the lowest branches, and can make a real mode imaginary. At ζ = 0 the longitudinal modes have their shift for that direction.", "Wavevectors q are in the reciprocal axes of the conventional cell.", "The remaining notes are on the crystal's structure and ground state.", "In our tests on compounds of Rh, Ir, Pd, Pt or Au with oxygen or a halogen, the gap in r²SCAN was typically 30 to 50% narrower than HSE06's, which may itself be too wide."], "values": {"has_imaginary_modes": false, "highest_frequency_cm-1": 681, "optical_frequencies_at_gamma_cm-1": [147, 147, 149, 149, 154, 160, 180, 181, 181, 183, 183, 183, 184, 197, 197, 209, 209, 212, 216, 218, 226, 226, 228, 262, 264, 264, 282, 284, 284, 284, 284, 298, 317, 317, 318, 346, 346, 356, 356, 380, 380, 393, 393, 400, 408, 408, 417, 417, 441, 491, 525, 531, 549, 549, 578, 592, 592, 593, 593, 619, 619, 628, 651], "highest_longitudinal_frequency_at_gamma_cm-1": 681, "frequencies_at_zone_boundary_cm-1": {"q = (1/2, 0, 1/2)": [83, 83, 104, 104, 145, 145, 162, 162, 174, 174, 185, 185, 189, 189, 192, 192, 195, 195, 200, 200, 204, 204, 227, 227, 233, 233, 251, 251, 256, 256, 274, 274, 300, 300, 322, 322, 341, 341, 349, 349, 356, 356, 378, 378, 386, 386, 401, 401, 408, 408, 457, 457, 507, 507, 553, 553, 570, 570, 585, 585, 608, 608, 642, 642, 651, 651], "q = (0, 1/2, 1)": [92, 112, 133, 135, 138, 138, 141, 157, 170, 172, 174, 178, 183, 184, 185, 189, 193, 199, 213, 213, 215, 222, 226, 232, 234, 247, 247, 256, 260, 269, 273, 279, 281, 285, 298, 306, 322, 330, 346, 347, 352, 363, 368, 373, 382, 386, 402, 412, 423, 423, 426, 489, 499, 506, 546, 553, 571, 575, 583, 599, 618, 622, 623, 632, 657, 661], "q = (0, 0, 3/2)": [114, 114, 153, 153, 153, 153, 162, 162, 167, 167, 167, 167, 176, 176, 196, 196, 196, 196, 209, 209, 209, 209, 228, 228, 232, 232, 232, 232, 248, 248, 289, 289, 289, 289, 309, 309, 330, 330, 349, 349, 349, 349, 370, 370, 370, 370, 422, 422, 422, 422, 443, 443, 499, 499, 568, 568, 568, 568, 598, 598, 632, 632, 632, 632, 646, 646]}, "dispersion_cm-1": {"(ζ, 0, 0)": {"ζ = 0": [0, 0, 0, 147, 147, 149, 149, 154, 160, 180, 181, 182, 183, 183, 183, 184, 197, 197, 209, 212, 216, 218, 222, 226, 228, 262, 264, 264, 281, 282, 284, 284, 284, 298, 311, 317, 318, 319, 346, 346, 356, 357, 380, 380, 393, 396, 400, 408, 408, 417, 441, 441, 491, 525, 531, 549, 558, 578, 592, 592, 593, 619, 619, 628, 651, 681], "ζ = 3/4*": [100, 109, 120, 125, 134, 152, 157, 161, 162, 169, 169, 175, 178, 180, 186, 199, 199, 201, 206, 211, 216, 223, 227, 229, 233, 240, 247, 253, 258, 261, 273, 275, 282, 294, 305, 323, 328, 331, 339, 340, 361, 367, 372, 374, 381, 382, 404, 407, 418, 424, 427, 481, 494, 507, 552, 553, 567, 578, 580, 603, 619, 619, 627, 635, 654, 658], "ζ = 3/2": [92, 112, 133, 135, 138, 138, 141, 157, 170, 172, 174, 178, 183, 184, 185, 189, 193, 199, 213, 213, 215, 222, 226, 232, 234, 247, 247, 256, 260, 269, 273, 279, 281, 285, 298, 306, 322, 330, 346, 347, 352, 363, 368, 373, 382, 386, 402, 412, 423, 423, 426, 489, 499, 506, 546, 553, 571, 575, 583, 599, 618, 622, 623, 632, 657, 661]}, "(ζ, ζ, 0)": {"ζ = 0": [0, 0, 0, 147, 147, 149, 149, 154, 160, 180, 181, 182, 183, 183, 183, 184, 197, 197, 209, 212, 216, 218, 222, 226, 228, 262, 264, 264, 281, 282, 284, 284, 284, 298, 311, 317, 318, 319, 346, 346, 356, 357, 380, 380, 393, 396, 400, 408, 408, 417, 441, 441, 491, 525, 531, 549, 558, 578, 592, 592, 593, 619, 619, 628, 651, 681], "ζ = 1/3*": [72, 88, 124, 137, 144, 146, 153, 161, 163, 167, 169, 177, 181, 185, 189, 192, 195, 197, 198, 213, 217, 224, 232, 234, 242, 248, 252, 253, 259, 265, 273, 280, 284, 290, 296, 312, 326, 336, 339, 346, 358, 364, 374, 375, 378, 390, 400, 411, 414, 421, 428, 478, 496, 514, 545, 555, 562, 581, 583, 594, 606, 622, 625, 631, 655, 668], "ζ = 1/2": [92, 112, 133, 135, 138, 138, 141, 157, 170, 172, 174, 178, 183, 184, 185, 189, 193, 199, 213, 213, 215, 222, 226, 232, 234, 247, 247, 256, 260, 269, 273, 279, 281, 285, 298, 306, 322, 330, 346, 347, 352, 363, 368, 373, 382, 386, 402, 412, 423, 423, 426, 489, 499, 506, 546, 553, 571, 575, 583, 599, 618, 622, 623, 632, 657, 661]}, "(0, 0, ζ)": {"ζ = 0": [0, 0, 0, 147, 147, 149, 149, 154, 163, 181, 181, 183, 183, 183, 184, 194, 197, 197, 209, 209, 212, 216, 219, 226, 226, 228, 262, 264, 264, 282, 284, 284, 284, 284, 298, 317, 317, 346, 346, 346, 356, 356, 380, 380, 393, 393, 408, 408, 417, 417, 441, 491, 493, 525, 549, 549, 578, 592, 592, 593, 593, 619, 619, 628, 651, 652], "ζ = 3/4*": [90, 90, 128, 138, 138, 140, 144, 161, 161, 168, 174, 174, 174, 185, 185, 190, 199, 199, 204, 207, 207, 211, 223, 223, 238, 243, 243, 252, 256, 256, 267, 299, 299, 305, 325, 326, 326, 332, 332, 353, 359, 359, 378, 378, 388, 388, 400, 400, 410, 422, 422, 489, 501, 501, 553, 553, 570, 574, 574, 606, 606, 632, 638, 638, 640, 650], "ζ = 3/2": [114, 114, 153, 153, 153, 153, 162, 162, 167, 167, 167, 167, 176, 176, 196, 196, 196, 196, 209, 209, 209, 209, 228, 228, 232, 232, 232, 232, 248, 248, 289, 289, 289, 289, 309, 309, 330, 330, 349, 349, 349, 349, 370, 370, 370, 370, 422, 422, 422, 422, 443, 443, 499, 499, 568, 568, 568, 568, 598, 598, 632, 632, 632, 632, 646, 646]}}, "density_of_states": {"bin_width_cm-1": 40, "percent_of_modes": [0, 1, 3, 7, 16, 12, 9, 7, 8, 8, 6, 2, 3, 3, 6, 6, 4]}, "mean_frequency_cm-1": 330, "mean_frequency_by_element_cm-1": {"Ca": 211, "Sc": 303, "Rh": 268, "O": 404}, "debye_temperature_of_the_mean_frequency_K": 633, "widest_gap_cm-1": 6, "branch_groups": [{"branches": 54, "range_cm-1": [0, 525], "kinetic_energy_percent": {"O": 47, "Ca": 33, "Sc": 11}}, {"branches": 12, "range_cm-1": [531, 681], "kinetic_energy_percent": {"O": 90}}], "zero_point_energy_meV_per_atom": 61.4, "vibrational_free_energy_meV_per_atom": {"50 K": 61, "100 K": 60, "200 K": 52, "298 K": 36, "600 K": -51, "1000 K": -222}, "vibrational_entropy_J_per_K_mol_atoms": {"50 K": 0.7, "100 K": 3.9, "200 K": 12.2, "298 K": 19.4, "600 K": 34.7, "1000 K": 47.0}, "isochoric_heat_capacity_J_per_K_mol_atoms": {"50 K": 2.0, "100 K": 7.9, "200 K": 16.0, "298 K": 19.9, "600 K": 23.4, "1000 K": 24.4}, "isochoric_specific_heat_at_298_K_J_per_g_K": 0.6, "mean_on_site_force_constant_N_per_m": {"Ca": 117, "Sc": 282, "Rh": 582, "O": 178}, "rms_displacement_along_one_axis_at_298_K_Å": {"Ca": 0.078, "Sc": 0.064, "Rh": 0.055, "O": 0.084}, "rms_displacement_along_one_axis_at_0_K_Å": {"Ca": 0.047, "Sc": 0.039, "Rh": 0.029, "O": 0.057}, "rms_displacement_by_axis_at_298_K_Å": {"Ca": {"c": 0.078, "perpendicular to c": 0.077}, "Sc": {"c": 0.06, "perpendicular to c": 0.066}, "Rh": {"c": 0.051, "perpendicular to c": 0.056}, "O": {"c": 0.075, "perpendicular to c": 0.088}}}, "structure": {"cell": {"a": 9.237, "c": 10.813}, "sites": [["Ca", "18e", 0.3682, 0, 0.25], ["Sc", "6a", 0, 0, 0.25], ["Rh", "6b", 0, 0, 0], ["O", "36f", 0.0227, 0.1821, 0.382]], "relaxed_in": "r²SCAN", "starting_structure": "a guess, made by putting other elements into another crystal's structure, and relaxing or resizing it with learned potentials"}, "ground_state": {"method": "r²SCAN", "program": "dft", "energy_above_hull_meV_per_atom": 0, "magnetic_order": "none"}, "notes_on_the_results": {"notes": ["The zone's boundary is listed only where a wave doubles the cell. The softest mode there has 32% of its kinetic energy on O, 27% on Rh, 26% on Ca and 14% on Sc, and moves the atoms mostly perpendicular to c. O moves furthest."]}, "run_times": {"this_property": ["r²SCAN single point (22 atoms, 128 k-points): 18 s on 4 vCPUs (AMD EPYC).", "r²SCAN single point, 57 runs: from 17 s (22 atoms, 128 k-points) to 72 s (44 atoms, 64 k-points) on 16 vCPUs, summing to 44 min.", "r²SCAN DFPT permittivity and Born charges with their ground state (22 atoms, 54 k-points, further k-points of its own for the field's response): 17 s on 16 vCPUs (AMD EPYC).", "phonopy, phonon spectrum and thermal properties from given force constants (22 atoms): 4 s on 4 vCPUs (AMD EPYC).", "phonopy, phonon density of states from given force constants (22 atoms): 3 s on 4 vCPUs (AMD EPYC).", "phonopy, phonon dispersion from given force constants (22 atoms): 2 s on 4 vCPUs (AMD EPYC).", "Together these used 12 vCPU-hours."]}}